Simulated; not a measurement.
{"formula": "MnFeN2", "space_group": "R3m", "property": "plasma frequency and Fermi velocity", "method": {"name": "r²SCAN", "program": "The DFT code and BoltzTraP2 26.3.1", "known_error": "In our tests on 28 metals, its plasma frequencies missed the measured ones by 13% in the median and were mostly too high, most of all in the magnets Fe and FeSn, at 1.7 and 2.6 times the measured."}, "notes": ["BoltzTraP2 interpolated the bands from 666 irreducible k-points. The sums over the Fermi surface are at 300 K, without spin–orbit coupling, averaged over magnetic domains. The plasma frequency is Drude's, unscreened. All electrons are taken to have one mean free path λ, which isn't calculated. Correlations that make electrons heavier are left out.", "These are the figures of the magnetic order that is given, and can change much with that order.", "The remaining notes are on the crystal's structure and ground state.", "r²SCAN can give a metal moments that are too large, or that the real one lacks, and can choose the wrong order."], "caution": "The crystal's structure or ground state is in some doubt; see the notes after the results.", "values": {"plasma_frequency_eV": 2.75, "rms_fermi_velocity_1e5_m_per_s": 2.85, "resistivity_times_mean_free_path_1e-16_ohm_m2": 19.8}, "structure": {"cell": {"a": 3.126, "c": 15.316}, "sites": [["Mn", "3a", 0, 0, 0], ["Fe", "3a", 0, 0, 0.4985], ["N", "3a", 0, 0, 0.1238], ["N", "3a", 0, 0, 0.6243]], "relaxed_in": "r²SCAN", "starting_structure": "a guess, made by putting other elements into another crystal's structure, and relaxing or resizing it with learned potentials"}, "ground_state": {"method": "r²SCAN", "program": "dft", "energy_above_hull_meV_per_atom": 73, "magnetic_order": "antiferromagnetic"}, "notes_on_the_results": {"notes": ["On their own k-mesh, these sums have 0.39 states per eV and atom at the Fermi level.", "The resistivity times λ is 19.7 × 10⁻¹⁶ Ω m² in the ab plane and 20.0 along c, with a harmonic mean of 19.8.", "The remaining notes are on the crystal's structure and ground state.", "In its magnetic order, a distortion strains the crystal by up to 1.9% and shifts atoms by up to 0.03 Å, which is averaged out in the structure that is given."]}, "run_times": {"this_property": ["r²SCAN single point with band energies, 3 runs (8 atoms, 1,008 k-points, spin-polarised): from 22 s (bands at 234 k-points) to 27 s (bands at 666 k-points) on 16 vCPUs (AMD EPYC), summing to 72 s.", "BoltzTraP2, band interpolation and Boltzmann transport, 2 runs (8 atoms, 6 bands): 6 s (666 irreducible k-points) and 9 s (234 irreducible k-points) on 4 vCPUs (AMD EPYC).", "Together these used 20 vCPU-minutes."]}}